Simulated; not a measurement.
{"series": "Wet etching by HO₂⁻, as an oxidant, with 3 further water molecules: MF₂ with two M′H₃ groups, one of which leaves", "what_changes": "the elements M and M′", "about": "These values are gathered from the members' own records, and the series may have further members that aren't given here. A pair of members is compared in the methods that have both. The methods disagree on it if two put it in opposite orders, each by more than any stated margin, and it's otherwise too close to tell if one is within that margin. Signs are counted likewise. A percentage is null where the mean size is within the margin. Agreement between methods doesn't show that they're right.", "quantities": [{"quantity": "the free-energy barrier at 25 °C, in kJ/mol, as the largest rise from the separate reactants, their complex or an intermediate", "methods_and_checks": ["Each cluster is a free molecule, whose name gives the bond that breaks after a dash, or as atoms 1 and 2 of its SMILES, and one step's rate isn't a film's etch rate. The functionals' values are def2-TZVPD single points by PySCF 2.15.1, in SMD water unless another continuum is named, on B3LYP-D4's structures, which a learned potential proposed, and with B3LYP-D4's vibrations. Any CCSD(T) is Psi4 1.11's DLPNO, with MP2's correction to the basis limit and ωB97M-V's solvation. The separate reactants are the cluster alone, and the etchant with its waters, each at 1 mol/L but for water, which is pure. Every method's barrier is along the path whose top is the lowest found by ωB97M-V, though it may start from a minimum beside that path, and every method's highest free energy is on that same path, which needn't be the lowest by the other methods. These calculations missed their check against measurements. ωB97M-V's barriers are 13 kJ/mol (17%) off on average for molecules in water, and order 49 of 53 clearly different pairs rightly, but its differences are about as far off as the measured ones are large. Against films' etch rates it's 27 kJ/mol (30%) off for Si, Ge and their compounds, and 44 (54%) too low for metals' oxides. It orders only 24 of 35 clear pairs of films rightly, and wrongly makes nitride faster than silica in dilute HF, and Ge slower than Si in H₂O₂.", "In our oxidations by peroxides, ωB97M-V is on average 14 kJ/mol (about 12% of the barrier) above CCSD(T) at 100 highest saddles whose O–O is over 1.7 Å, by up to 49, but on average level with it at 292 shorter ones. So a barrier with a long O–O is probably too high, and its choice between two mechanisms with unlike O–O lengths is unreliable.", "The products' complex is the lowest oxidised form that was found, which may lie further steps beyond the last saddle."], "members": [{"member": "Si(SiH₃)F₂–SiH₃", "note": "Oxidation in several steps. Its record lists a doubt.", "ωB97M-V": 31.6, "PBE0-D3(BJ)": 40.7, "r²SCAN-D4": 32.9, "LC-ωPBE-D3(BJ)": 44.4, "CCSD(T)": 41.0, "ωB97M-V in C-PCM": 31.9}, {"member": "Si(GeH₃)F₂–GeH₃", "note": "Oxidation in several steps. Its record lists a doubt.", "ωB97M-V": 36.5, "PBE0-D3(BJ)": 40.6, "r²SCAN-D4": 34.9, "LC-ωPBE-D3(BJ)": 43.5, "ωB97M-V in C-PCM": 40.3}, {"member": "Ge(SiH₃)F₂–SiH₃", "note": "Oxidation in several steps. Its record lists a doubt.", "ωB97M-V": 54.2, "PBE0-D3(BJ)": 57.7, "r²SCAN-D4": 56.7, "LC-ωPBE-D3(BJ)": 78.9, "ωB97M-V in C-PCM": 55.9}, {"member": "Ge(GeH₃)F₂–GeH₃", "note": "Oxidation in several steps.", "ωB97M-V": 87.3, "PBE0-D3(BJ)": 66.3, "r²SCAN-D4": 49.0, "LC-ωPBE-D3(BJ)": 109.9, "ωB97M-V in C-PCM": 97.2}], "agreement": {"margin": 4.0, "all methods": {"on_each_member's_sign": {"agree": 4, "disagree": 0}, "on_each_pair's_order": {"agree": 4, "disagree": 1, "too_close_to_tell": 1}}, "PBE0-D3(BJ) against ωB97M-V": {"on_each_member's_sign": {"agree": 4, "disagree": 0}, "on_each_pair's_order": {"agree": 5, "disagree": 0, "too_close_to_tell": 1}, "mean_difference": -1.07, "mean_absolute_difference_as_percent_of_the_mean_size": 18.0, "mean_absolute_difference_in_changes_between_members_as_percent_of_their_mean_size": 49.2}, "r²SCAN-D4 against ωB97M-V": {"on_each_member's_sign": {"agree": 4, "disagree": 0}, "on_each_pair's_order": {"agree": 4, "disagree": 1, "too_close_to_tell": 1}, "mean_difference": -9.03, "mean_absolute_difference_as_percent_of_the_mean_size": 20.8, "mean_absolute_difference_in_changes_between_members_as_percent_of_their_mean_size": 67.8}, "LC-ωPBE-D3(BJ) against ωB97M-V": {"on_each_member's_sign": {"agree": 4, "disagree": 0}, "on_each_pair's_order": {"agree": 5, "disagree": 0, "too_close_to_tell": 1}, "mean_difference": 16.8, "mean_absolute_difference_as_percent_of_the_mean_size": 32.0, "mean_absolute_difference_in_changes_between_members_as_percent_of_their_mean_size": 34.0}, "ωB97M-V in C-PCM against ωB97M-V": {"on_each_member's_sign": {"agree": 4, "disagree": 0}, "on_each_pair's_order": {"agree": 6, "disagree": 0}, "mean_difference": 3.92, "mean_absolute_difference_as_percent_of_the_mean_size": 7.5, "mean_absolute_difference_in_changes_between_members_as_percent_of_their_mean_size": 16.7}}}, {"quantity": "the path's highest free energy above the separate reactants at 25 °C, in kJ/mol", "methods_and_checks": ["Each cluster is a free molecule, whose name gives the bond that breaks after a dash, or as atoms 1 and 2 of its SMILES, and one step's rate isn't a film's etch rate. The functionals' values are def2-TZVPD single points by PySCF 2.15.1, in SMD water unless another continuum is named, on B3LYP-D4's structures, which a learned potential proposed, and with B3LYP-D4's vibrations. Any CCSD(T) is Psi4 1.11's DLPNO, with MP2's correction to the basis limit and ωB97M-V's solvation. The separate reactants are the cluster alone, and the etchant with its waters, each at 1 mol/L but for water, which is pure. Every method's barrier is along the path whose top is the lowest found by ωB97M-V, though it may start from a minimum beside that path, and every method's highest free energy is on that same path, which needn't be the lowest by the other methods. These calculations missed their check against measurements. ωB97M-V's barriers are 13 kJ/mol (17%) off on average for molecules in water, and order 49 of 53 clearly different pairs rightly, but its differences are about as far off as the measured ones are large. Against films' etch rates it's 27 kJ/mol (30%) off for Si, Ge and their compounds, and 44 (54%) too low for metals' oxides. It orders only 24 of 35 clear pairs of films rightly, and wrongly makes nitride faster than silica in dilute HF, and Ge slower than Si in H₂O₂.", "In our oxidations by peroxides, ωB97M-V is on average 14 kJ/mol (about 12% of the barrier) above CCSD(T) at 100 highest saddles whose O–O is over 1.7 Å, by up to 49, but on average level with it at 292 shorter ones. So a barrier with a long O–O is probably too high, and its choice between two mechanisms with unlike O–O lengths is unreliable.", "The products' complex is the lowest oxidised form that was found, which may lie further steps beyond the last saddle."], "members": [{"member": "Si(SiH₃)F₂–SiH₃", "ωB97M-V": 31.6, "PBE0-D3(BJ)": 40.7, "r²SCAN-D4": 32.9, "LC-ωPBE-D3(BJ)": 38.9, "CCSD(T)": 41.0, "ωB97M-V in C-PCM": 31.5}, {"member": "Si(GeH₃)F₂–GeH₃", "ωB97M-V": 36.5, "PBE0-D3(BJ)": 40.6, "r²SCAN-D4": 34.9, "LC-ωPBE-D3(BJ)": 42.6, "ωB97M-V in C-PCM": 40.3}, {"member": "Ge(SiH₃)F₂–SiH₃", "ωB97M-V": 24.8, "PBE0-D3(BJ)": 32.6, "r²SCAN-D4": 25.7, "LC-ωPBE-D3(BJ)": 54.0, "ωB97M-V in C-PCM": 20.1}, {"member": "Ge(GeH₃)F₂–GeH₃", "ωB97M-V": 70.2, "PBE0-D3(BJ)": 53.0, "r²SCAN-D4": 28.5, "LC-ωPBE-D3(BJ)": 96.6, "ωB97M-V in C-PCM": 58.1}], "agreement": {"margin": 4.0, "all methods": {"on_each_member's_sign": {"agree": 4, "disagree": 0}, "on_each_pair's_order": {"agree": 0, "disagree": 4, "too_close_to_tell": 2}}, "PBE0-D3(BJ) against ωB97M-V": {"on_each_member's_sign": {"agree": 4, "disagree": 0}, "on_each_pair's_order": {"agree": 5, "disagree": 0, "too_close_to_tell": 1}, "mean_difference": 0.95, "mean_absolute_difference_as_percent_of_the_mean_size": 23.4, "mean_absolute_difference_in_changes_between_members_as_percent_of_their_mean_size": 58.5}, "r²SCAN-D4 against ωB97M-V": {"on_each_member's_sign": {"agree": 4, "disagree": 0}, "on_each_pair's_order": {"agree": 2, "disagree": 2, "too_close_to_tell": 2}, "mean_difference": -10.3, "mean_absolute_difference_as_percent_of_the_mean_size": 27.9, "mean_absolute_difference_in_changes_between_members_as_percent_of_their_mean_size": 93.2}, "LC-ωPBE-D3(BJ) against ωB97M-V": {"on_each_member's_sign": {"agree": 4, "disagree": 0}, "on_each_pair's_order": {"agree": 3, "disagree": 2, "too_close_to_tell": 1}, "mean_difference": 17.2, "mean_absolute_difference_as_percent_of_the_mean_size": 42.3, "mean_absolute_difference_in_changes_between_members_as_percent_of_their_mean_size": 62.7}, "ωB97M-V in C-PCM against ωB97M-V": {"on_each_member's_sign": {"agree": 4, "disagree": 0}, "on_each_pair's_order": {"agree": 6, "disagree": 0}, "mean_difference": -3.28, "mean_absolute_difference_as_percent_of_the_mean_size": 12.7, "mean_absolute_difference_in_changes_between_members_as_percent_of_their_mean_size": 37.1}}}]}